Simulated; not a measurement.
{"formula": "Y2(SeO3)3", "space_group": "P6_3/m", "property": "elastic stiffness", "method": {"name": "r²SCAN, from the stresses under strains of about 1% with the atoms relaxed, at 0 K", "program": "dft", "known_error": "In our tests of r²SCAN on semiconductors and insulators without moments, the bulk modulus was typically 6% from the measured one (167 crystals), and the shear modulus 4%, mostly too high (57)."}, "notes": ["The constants are the independent ones, in Voigt's notation, with x along a and y in the plane of a and b.", "The first three moduli are a polycrystal's, as Hill's means of Reuss's and Voigt's bounds, and they give the sound speeds and the Debye temperature. The hydrostatic bulk modulus is a single crystal's, in the limit of zero pressure. The minimum conductivity is Cahill's estimate of what vibrations alone would carry in the same solid fully disordered, at high temperature, and isn't the crystal's.", "An elastically stable crystal can still have unstable vibrations.", "The remaining notes are on the crystal's structure and ground state.", "The gap in r²SCAN is typically 20 to 30% too narrow, by our tests."], "caution": "Some of these results are doubtful; see the notes after them.", "values": {"bulk_modulus_GPa": 11.7, "shear_modulus_GPa": 6.0, "young_modulus_GPa": 15.5, "poisson_ratio": 0.28, "elastically_stable": true, "elastic_constants_GPa": {"C11": 14.5, "C12": 8.4, "C13": 3.5, "C33": 56.9, "C44": 5.4}, "density_g_per_cm3": 3.57, "hydrostatic_bulk_modulus_GPa": 10.4, "bulk_modulus_bounds_GPa": [10.4, 13.0], "shear_modulus_bounds_GPa": [4.6, 7.5], "universal_anisotropy_index": 3.4, "bulk_over_shear_modulus": 1.94, "young_moduli_along_x_y_z_GPa": [9.6, 9.6, 55.8], "linear_compressibilities_along_x_y_z_per_TPa": [41.8, 41.8, 12.4], "longitudinal_sound_speed_km_per_s": 2.35, "transverse_sound_speed_km_per_s": 1.3, "mean_sound_speed_km_per_s": 1.45, "debye_temperature_K": 163, "minimum_lattice_thermal_conductivity_W_per_m_K": 0.39}, "structure": {"cell": {"a": 8.57, "c": 8.173}, "sites": [["Y", "4f", "1/3", "2/3", 0.0388], ["Se", "6h", 0.297, 0.0279, 0.25], ["O", "6h", 0.1403, 0.4916, 0.25], ["O", "12i", 0.1503, 0.7334, 0.5884]], "relaxed_in": "r²SCAN", "starting_structure": "a guess, made by putting other elements into another crystal's structure, and relaxing or resizing it with learned potentials"}, "ground_state": {"method": "r²SCAN", "program": "dft", "energy_above_hull_meV_per_atom": 48, "magnetic_order": "none"}, "notes_on_the_results": {"notes": ["The crystal is so anisotropic that its polycrystal's shear modulus, and what follows from that, is only a rough guide.", "The remaining notes are on the crystal's structure and ground state.", "The crystal lies 48 meV per atom above another structure of this formula, one built by analogy with a form of Ho₂Se₃O₉, in space group P-1."]}, "run_times": {"this_property": ["r²SCAN relaxation in a fixed cell for the elastic constants, 5 runs (28 atoms, 4×4×4 k-mesh): from 16 s (1 step) to 95 s (6 steps) on 16 vCPUs (Intel Xeon), summing to 4.0 min."]}}